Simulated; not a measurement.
{"reaction": "TiCpCl3 + HI → TiCpCl2I + HCl", "what": "Protolysis in the gas: the I of HI takes the place of Cl on Ti, and that leaves with its H.", "abbreviations": {"Cp": "cyclopentadienyl, C5H5"}, "about": "One reaction of two uncharged molecules in the gas. The first is a precursor for atomic layer or chemical vapour deposition, a fragment of one or the product of its earlier exchanges, and the other a co-reactant, etchant, by-product or radical that it may meet. Such reactions run where doses overlap, and are only analogues of those on a surface. The reaction was listed by rule, so the same pair may react faster in another way, and its molecules may never have been made. Each is taken as a monomer, though some, such as BH3 and many of Al's, dimerise. Formulas show which atoms are joined, and no multiple bonds.", "method": {"program": "PySCF 2.15.1, in Gaussian basis sets with density fitting. Elements beyond Kr have scalar-relativistic core potentials, and lighter ones no relativity.", "search": "The learned potential OrbMol-v2 searched each molecule's shapes, conformers and spins. It sought the path from random guesses with the bonds half made, and by drawing the free molecules together, and followed each saddle down on both sides. Isomers of one complex are taken to interconvert freely.", "structures": "The lowest few forms of each molecule and the lowest path's saddles were relaxed in ωB97X-D3(BJ), in def2-TZVP with def2-SVP on C and H. So were that path's intermediates, and the reactants' complex and the deepest one where the potential binds them by over 34 kJ/mol, in one whole spin. That functional also gave the harmonic vibrations (by finite differences), the dipoles, the Mayer bond orders and the Hirshfeld charges, whose free atoms are spherical, spin-restricted Hartree–Fock ones.", "energies": "Single points on those structures in def2-TZVPD, with no counterpoise correction. ωB97M-V is the main method, and each molecule has the spin that is lowest in it. Open shells are unrestricted, and so is a singlet saddle, pair's complex or molecule with a partly filled d shell, where ωB97X-D3(BJ) finds that lower. Those states were tested for stability only in that functional, from which the others start. The d⁰ molecules of Cr, Ru and Os were tested too, unless a doubt says otherwise, but are taken as open shells only where all four functionals prefer that by 8 kJ/mol or more, since exact exchange favours it. Other singlet molecules are restricted and untested. r²SCAN has no exact exchange, and usually puts barriers too low. Spin–orbit coupling is left out, but for the levels of free O, OH and halogen atoms, which are from separate first-order PBE0 runs in our DFT code.", "CCSD(T)": "On restricted Hartree–Fock orbitals with a frozen core, in def2-TZVPP, plus MP2's change on going to def2-QZVPP. It isn't extrapolated to a complete basis. Transition metals' outer s and p shells, and the d shells of Ga to Br and In to I, are correlated in these valence bases with no counterpoise correction, which overbinds their saddles and complexes (by up to 26 kJ/mol, or 39%, in a few tests in MP2).", "thermal_terms": "Ideal gases at 1 bar, of rigid rotors with unscaled harmonic vibrations, each in one conformer. The entropy of modes under about 100 cm⁻¹ is damped by Grimme's formula. All the methods share these terms.", "rates": "Transition-state theory from the free reactants over each saddle, with Eckart's tunnelling. That is in series with their meeting, as hard spheres 5 Å across, and with the products' parting, by detailed balance with such a meeting (or for a single product, with its falling apart at kT/h). They're forward rates, in the limit of high pressure, with any complex in a steady state. An error of 10 kJ/mol changes one eightfold at 300 °C. The shared entropies' error can be tenfold too, and isn't in the spread."}, "known_errors": ["Against measurements on small molecules, ωB97M-V missed three of our five marks. Its reaction enthalpies are off by 7 kJ/mol on average (8%) in 27 cases with no transition metal, which passed, and by 20 (24%) in 14 with one, which missed. Its 16 rates of abstraction are off threefold on average, which passed. Its 12 other rates are off twentyfold, and their changes between like cases by 106%, which missed. The worst are its only two of transition metals: Ti(NMe2)4 with NH3 is ten million times too slow, for no known reason, and Fe(CO)4 with H2, which changes spin, 20,000 times too fast. Its 20 activation energies are off by 7 kJ/mol (42%), which missed. In that order CCSD(T), which lacks that Ti case, is off by 6%, 16%, elevenfold, eightfold and 21%. Four more cases have no calculated rate. Nearly all the rates are of silanes and germanes, and none is of Mo, W, Ru, Rh or Ir, nor of an exchange between centres, a silylation, an addition to an oxo or a transfer of O.", "In 47 random cases with a rate, most of them small, a separate search from other random starts gave one over ten times higher in 1 (2%), by 300,000 times, and over ten times lower in 2.", "DFT refines only the potential's lowest saddle for a stage, unless that fails. "], "molecules": {"TiCpCl3": {"spin": "singlet", "reacting_bonds": ["Ti–Cl 2.21 Å, order 1.14"], "dipole_D": 4.82, "symmetry_number": 1}, "HI": {"spin": "singlet", "reacting_bonds": ["H–I 1.61 Å, order 0.99"], "dipole_D": 0.51, "symmetry_number": 1}, "TiCpCl2I": {"spin": "singlet", "reacting_bonds": ["Ti–I 2.56 Å, order 1.18"], "dipole_D": 4.74, "symmetry_number": 1}, "HCl": {"spin": "singlet", "reacting_bonds": ["H–Cl 1.28 Å, order 0.99"], "dipole_D": 1.26, "symmetry_number": 1}}, "reaction_enthalpy_at_298_K_kJ_mol": {"ωB97M-V": 10.0, "PW6B95-D3(BJ)": 4.0, "PBE0-D3(BJ)": 3.7, "r²SCAN-D4": 9.6, "CCSD(T)": -1.3, "range": "11.3 kJ/mol, of values near zero", "signs": "too near zero to tell"}, "of_which_zero_point_kJ_mol": 2.2, "reaction_entropy_at_298_K_J_mol_K": -6.5, "ωB97M-V_reaction_free_energy_at_1_bar_kJ_mol": {"100 °C": 12.6, "200 °C": 13.6, "300 °C": 14.6, "400 °C": 15.6}, "paths": [{"whole_spin": "singlet", "tries": 144, "path": "The lowest found. A lower one may exist.", "stages": [{"saddle_between": "the reactants' complex and the products' complex, by descents on the potential, whose saddle is like this one", "imaginary_mode_cm-1": "394i", "enthalpy_over_the_free_reactants_at_298_K_kJ_mol": {"ωB97M-V": 70.6, "PW6B95-D3(BJ)": 55.3, "PBE0-D3(BJ)": 50.9, "r²SCAN-D4": 53.2, "range": "19.7 kJ/mol, 34% of their mean size", "signs": "agree"}, "of_which_zero_point_kJ_mol": -1.6, "entropy_at_298_K_J_mol_K": -164.0, "parting": ["Ti–Cl 2.45 Å, order 0.74", "H–I 1.76 Å, order 0.62"], "forming": ["Ti–I 3.03 Å, order 0.52", "H–Cl 1.68 Å, order 0.31"], "charge_on_the_first_reactants_atoms_e": -0.03, "structure_Å": "Ti 0.00 0.00 0.00; C 0.42 1.97 1.16; H 1.27 2.58 0.87; C 0.43 0.91 2.10; H 1.31 0.55 2.64; C -0.86 0.35 2.13; H -1.16 -0.52 2.72; C -1.68 1.06 1.22; H -2.71 0.83 0.97; C -0.89 2.06 0.61; H -1.21 2.74 -0.17; Cl -1.05 0.40 -1.93; Cl 2.01 0.48 -0.86; Cl 1.11 -1.96 0.96; I -2.05 -2.22 0.07; H -0.45 -2.53 0.72"}]}], "rates": {"°C": [100, 200, 300, 400], "log10_rate_constant_cm3_per_molecule_and_s": {"ωB97M-V": [-24.9, -22.6, -21.1, -20.1], "PW6B95-D3(BJ)": [-22.7, -20.9, -19.7, -18.9], "PBE0-D3(BJ)": [-22.1, -20.4, -19.3, -18.5], "r²SCAN-D4": [-22.4, -20.7, -19.5, -18.7], "range": [2.8, 2.2, 1.8, 1.6]}, "ωB97M-V_log10_chance_per_collision": [-15.2, -13.1, -11.6, -10.6], "ωB97M-V_limited_at_300_°C_by": "a saddle", "ωB97M-V_tunnelling_factor_at_the_highest_saddle": [1.1, 1.1, 1.0, 1.0]}, "run_times": ["search over shapes, conformers and spins, with the learned potential OrbMol-v2, 4 runs (2 to 14 atoms): 7 to 53 s each on 4 vCPUs (AMD EPYC, Intel Xeon).", "ωB97X-D3(BJ) relaxations and vibrations, and single points in four functionals, in PySCF, 2 runs (14 atoms): 940 to 1,188 s each on 8 vCPUs (AMD EPYC).", "ωB97X-D3(BJ) relaxations and vibrations, and single points in four functionals, in PySCF, 2 runs (2 atoms): 8 to 11 s each on 4 vCPUs (AMD EPYC).", "search for a reaction's path, with the learned potential OrbMol-v2, 2 runs (16 atoms): 388 to 568 s each on 16 vCPUs (AMD EPYC).", "ωB97X-D3(BJ) saddle search and vibrations, and single points in four functionals, in PySCF (16 atoms): 1,951 s on 16 vCPUs (AMD EPYC).", "CCSD(T) in a triple-zeta basis, and MP2 in that and a quadruple-zeta one, in PySCF, 2 runs (14 atoms): 2,905 to 4,824 s each on 32 vCPUs (AMD EPYC).", "CCSD(T) in a triple-zeta basis, and MP2 in that and a quadruple-zeta one, in PySCF, 2 runs (2 atoms): 4 to 5 s each on 4 vCPUs (AMD EPYC)."]}